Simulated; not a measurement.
{"formula": "CaPdPt2O6", "space_group": "Cmmm", "property": "infrared spectrum", "method": {"name": "r²SCAN, from the harmonic vibrations at Γ and the Born charges", "program": "dft", "known_error": "In our tests of r²SCAN on 200 measured infrared and Raman lines of 41 crystals, half of the frequencies were within 1.6% and nine in ten within 7%, soft ones worst, but no intensity was compared with a measurement."}, "notes": ["By symmetry, the optical modes are 3Ag + 3B1g + B2g + 2B3g, seen in Raman spectra alone; 4B1u + 6B2u + 6B3u, seen in infrared spectra alone; and 2Au, seen in neither.", "Only a few kinds of bond are examined in naming a mode's motion, so it may also stretch others.", "The lines are at their harmonic, transverse frequencies. Stability away from Γ wasn't calculated. Intensities are areas, averaged over directions and for a mole of the formula as it's written. A relative one has the largest as 100, and is null where symmetry forbids the line. Brackets give the direction of the field that is absorbed. Only the main shares of the kinetic energy are given.", "The values leave out spin–orbit coupling."], "caution": "Some of these results are doubtful; see the notes after them.", "values": {"infrared_active_lines": 16, "strongest_line_cm-1": 573, "its_intensity_km_per_mol": 1479, "total_intensity_km_per_mol": 4465, "highest_polar_longitudinal_frequency_cm-1": 684, "lines": [{"frequency_cm-1": 119, "symmetry": "Au", "relative_intensity": null, "raman_active": false, "kinetic_energy": "Pt 91%"}, {"frequency_cm-1": 134, "symmetry": "B3u (∥ a)", "relative_intensity": 4, "raman_active": false, "kinetic_energy": "Pt 67%, Ca 24%"}, {"frequency_cm-1": 152, "symmetry": "B1u (∥ c)", "relative_intensity": 8, "raman_active": false, "kinetic_energy": "Pd 73%"}, {"frequency_cm-1": 153, "symmetry": "B2u (∥ b)", "relative_intensity": 4, "raman_active": false, "kinetic_energy": "Pt 56%, Ca 19%, Pd 17%"}, {"frequency_cm-1": 176, "symmetry": "B3u (∥ a)", "relative_intensity": 4, "raman_active": false, "kinetic_energy": "Ca 42%, Pt 32%, Pd 21%"}, {"frequency_cm-1": 181, "symmetry": "B1u (∥ c)", "relative_intensity": 0, "raman_active": false, "kinetic_energy": "Ca 61%, Pt 20%"}, {"frequency_cm-1": 238, "symmetry": "B3u (∥ a)", "relative_intensity": 0, "raman_active": false, "kinetic_energy": "Pd 48%, Ca 27%, Pt 20%"}, {"frequency_cm-1": 254, "symmetry": "B2u (∥ b)", "relative_intensity": 0, "raman_active": false, "kinetic_energy": "Pd 55%, Pt 41%"}, {"frequency_cm-1": 290, "symmetry": "B2u (∥ b)", "relative_intensity": 12, "raman_active": false, "kinetic_energy": "Ca 68%, Pt 22%"}, {"frequency_cm-1": 309, "symmetry": "B3g", "relative_intensity": null, "raman_active": true, "kinetic_energy": "O 100%"}, {"frequency_cm-1": 332, "symmetry": "B1g", "relative_intensity": null, "raman_active": true, "kinetic_energy": "O 100%"}, {"frequency_cm-1": 375, "symmetry": "B1u (∥ c)", "relative_intensity": 18, "raman_active": false, "kinetic_energy": "O 80%, Ca 19%"}, {"frequency_cm-1": 386, "symmetry": "Ag", "relative_intensity": null, "raman_active": true, "kinetic_energy": "O 100%"}, {"frequency_cm-1": 461, "symmetry": "B2u (∥ b)", "relative_intensity": 0, "raman_active": false, "kinetic_energy": "O 94%"}, {"frequency_cm-1": 501, "symmetry": "B3u (∥ a)", "relative_intensity": 3, "raman_active": false, "kinetic_energy": "O 85%"}, {"frequency_cm-1": 515, "symmetry": "B3g", "relative_intensity": null, "raman_active": true, "kinetic_energy": "O 100%", "motion": "stretches Pt–O"}, {"frequency_cm-1": 523, "symmetry": "B2g", "relative_intensity": null, "raman_active": true, "kinetic_energy": "O 100%", "motion": "stretches Pt–O"}, {"frequency_cm-1": 523, "symmetry": "Ag", "relative_intensity": null, "raman_active": true, "kinetic_energy": "O 100%"}, {"frequency_cm-1": 564, "symmetry": "Au", "relative_intensity": null, "raman_active": false, "kinetic_energy": "O 91%", "motion": "stretches Pt–O"}, {"frequency_cm-1": 573, "symmetry": "B1u (∥ c)", "relative_intensity": 100, "raman_active": false, "kinetic_energy": "O 89%", "motion": "stretches Pt–O"}, {"frequency_cm-1": 575, "symmetry": "B2u (∥ b)", "relative_intensity": 18, "raman_active": false, "kinetic_energy": "O 89%"}, {"frequency_cm-1": 615, "symmetry": "B3u (∥ a)", "relative_intensity": 88, "raman_active": false, "kinetic_energy": "O 92%", "motion": "stretches Pt–O"}, {"frequency_cm-1": 630, "symmetry": "B1g", "relative_intensity": null, "raman_active": true, "kinetic_energy": "O 100%", "motion": "stretches Pt–O and Pd–O"}, {"frequency_cm-1": 646, "symmetry": "B2u (∥ b)", "relative_intensity": 36, "raman_active": false, "kinetic_energy": "O 90%", "motion": "stretches Pd–O and Pt–O"}, {"frequency_cm-1": 663, "symmetry": "B1g", "relative_intensity": null, "raman_active": true, "kinetic_energy": "O 100%", "motion": "stretches Pt–O"}, {"frequency_cm-1": 665, "symmetry": "Ag", "relative_intensity": null, "raman_active": true, "kinetic_energy": "O 100%", "motion": "stretches Pd–O and Pt–O"}, {"frequency_cm-1": 673, "symmetry": "B3u (∥ a)", "relative_intensity": 6, "raman_active": false, "kinetic_energy": "O 90%", "motion": "stretches Pd–O and Pt–O"}]}, "structure": {"cell": {"a": 7.23, "b": 10.198, "c": 3.206}, "sites": [["Ca", "2a", 0, 0, 0], ["Pd", "2b", 0.5, 0, 0], ["Pt", "4f", 0.25, 0.25, 0.5], ["O", "4j", 0, 0.1631, 0.5], ["O", "8p", 0.2064, 0.3695, 0]], "relaxed_in": "r²SCAN", "starting_structure": "a guess, made by putting other elements into another crystal's structure, and relaxing or resizing it with learned potentials"}, "ground_state": {"method": "r²SCAN", "program": "dft", "energy_above_hull_meV_per_atom": 0, "magnetic_order": "none"}, "notes_on_the_results": {"notes": ["The second strongest line, at 615 cm⁻¹, is 88% as strong as the strongest, so a small error could make them change places.", "The Born charges, as means over directions and each element's atoms, are 2.55 for Ca, 1.17 for Pd, 2.85 for Pt and −1.57 for O. A line's dipole needn't follow from the mean Born charges, since their principal values run from 2.18 to 3.29 for Ca, from −0.89 to 2.30 for Pd, from 0.35 to 5.05 for Pt and from −3.08 to −0.39 for O.", "The remaining notes are on the crystal's structure and ground state.", "In our tests on compounds of Rh, Ir, Pd, Pt or Au with oxygen or a halogen, so narrow a gap in r²SCAN was typically 45 to 65% narrower than HSE06's, which may itself be too wide."]}, "run_times": {"this_property": ["r²SCAN DFPT Γ-point phonons, permittivity and Born charges with their ground state (10 atoms, 300 k-points, further k-points of its own for the field's response): 72 s on 16 vCPUs (AMD EPYC)."]}}